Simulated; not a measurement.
{"property": "how strain changes a point defect's energies", "host": "quartz-type GeO2", "formula": "GeO2", "defect": "P on a site of Ge paired with a vacancy of Ge", "symbol": "P_Ge–v_Ge", "method": "Plane-wave PAW DFT, in a supercell of 126 sites with one k-point away from Γ, Gaussian smearing of 0.01 eV and no symmetry, at 0 K and without vibrations, dispersion or spin–orbit coupling. Each charge starts from its own lowest site, structure and spin, which a search of many sites, rebonded shapes and random moves had found in r²SCAN and HSE06, without strain and with an older build. HSE06 relaxed the atoms to 0.005 eV/Å without strain, and to 0.01 at each strain of the series. DD-r²SCAN and r²SCAN each moved the atoms again, without strain. Each method has its own lattice and elastic constants, and its cutoff's middle is 510 eV in HSE06, 570 eV in DD-r²SCAN and 570 eV in r²SCAN. DD-r²SCAN is a dielectric-dependent global hybrid on r²SCAN, whose 33.9% of exact exchange is the inverse of r²SCAN's optical permittivity. Each relaxed cell was searched for lower electronic states. A strained one starts from the unstrained structure and magnetic order, so another form may come lower under strain. Dipoles come from the stress less the perfect supercell's, averaged over the defect's own symmetry. Charged formation energies have Kumagai and Oba's correction, with r²SCAN's static permittivity and its slope in the strain. Their dipoles take the band edge's own slope, in place of the program's estimated offset.", "known_error": "Against measurements, and as a share of their mean size, HSE06 missed the volumes of 12 dopants in Si, Ge, GaAs and diamond by 20% on average, the pressure shifts of 16 levels in Si, Ge, GaAs and InP by 19%, and the traceless dipoles of 6 defects in Si and diamond by 26%, with every clear sign right. Most of those levels' shifts are largely the band's own. No other host was checked, and so no oxide or nitride.", "definitions": "Strain and stress are positive in tension. The conventional cell's a lies along x and its b in the plane of x and y, and tensors are listed as xx, yy, zz, yz, xz and xy. The elastic dipole is minus the formation energy's slope in the strain, with the atoms' chemical potentials fixed. The relaxation volume is that energy's slope in the pressure, where 1 Å³ is 6.24 meV/GPa. It's the crystal's change of volume at a fixed number of sites. An atom's listed neighbours are only its nearest, and may leave out bonds that are over about a tenth longer. So these volumes and the series leave out the new site that a vacancy's atom may take elsewhere, which its formation volume and enthalpy would include. A charged defect's values depend on where its electrons go, and have the Fermi level tied to the valence band's top unless they name the conduction band. Where a strain splits either edge, dipoles and slopes take its mean, while the series takes the highest valence state and the lowest conduction one. Under biaxial strain the crystal is a film on the named plane with a free face, and under uniaxial stress a bar along the named direction with free sides, both by linear elasticity. Slopes are for the printed orientation under each equivalent plane or direction. The series takes at each sign the one that lowers the energy most, as if the defect could turn. The values hold only for the printed form and its copies under the host's symmetry. Any form on an unlike site or along an unlike bond wasn't strained, though it can lie close in energy and have slopes of the other sign.", "notes": ["By the search it can also take the charge -3, 0 and +1, at which it wasn't strained.", "In HSE06 even the far atoms around the charge -1 moved by a mean 0.12 Å, so its dipole probably depends on the supercell."], "host_crystal": {"space_group": "P3_121", "a_b_c_Å": {"HSE06": [5.066, 5.066, 5.698], "DD-r²SCAN": [4.996, 4.996, 5.633], "r²SCAN": [4.987, 4.987, 5.675]}, "volume_per_atom_Å3": {"HSE06": 14.07, "DD-r²SCAN": 13.53, "r²SCAN": 13.58}, "bulk_modulus_GPa": {"HSE06": 37, "DD-r²SCAN": 39, "r²SCAN": 40}, "elastic_constants_in_HSE06_GPa": {"C11": 62, "C12": 19, "C13": 22, "C14": -3, "C24": 3, "C33": 99, "C44": 37, "C56": -3, "C66": 22}, "band_gap_eV": {"HSE06": 5.51, "DD-r²SCAN": 7.84, "r²SCAN": 4.22}, "gap_under_pressure_meV_per_GPa": {"HSE06": 56.0, "DD-r²SCAN": 51.3, "r²SCAN": 41.7}, "dipole_to_add_per_unit_charge_for_the_conduction_band_in_HSE06_eV": [2.2, 2.2, 1.5, 0.0, 0.0, 0.0]}, "states": [{"charge": -1, "net_spin_μB": 0, "structure_in_HSE06": {"point_group_within_0.1_Å": "1", "in_words": "One P has 4 O at 1.46 to 1.60 Å, and lies 0.19 Å from a site of Ge, which in the perfect crystal has 4 neighbours at a mean 1.74 Å. One O lies between the sites, with 1 Ge at 1.72 Å and 1 Ge at 1.96 Å. One O lies between the sites, with 1 O at 1.44 Å and 1 Ge at 1.80 Å. A site of O, which in the perfect crystal has 2 neighbours at a mean 1.74 Å, is empty, with 1 Ge at 1.52 Å from its middle. A site of Ge, which in the perfect crystal has 4 neighbours at a mean 1.74 Å, is empty, with 1 O at 1.85 Å and 1 O at 2.14 Å from its middle. A site of O, which in the perfect crystal has 2 neighbours at a mean 1.74 Å, is empty, with 1 Ge at 1.58 Å from its middle. In all, the count of empty sites is 4, and that of guests and atoms off their own sites 4. The host's other largest moves are Ge by 0.65 Å, Ge by 0.60 Å, O by 0.58 Å and Ge by 0.49 Å.", "nearest_atoms_Å": ["O 0.00 -1.95 -1.93", "O 0.52 -0.42 1.44", "O -1.41 1.88 1.01", "P 3.15 -0.97 -1.72", "O 0.08 -1.78 1.58", "O 2.51 -0.26 -0.62", "Ge -1.63 -1.43 -2.02", "O 2.57 -2.33 -2.21", "O 3.19 -0.16 -3.09", "O 4.67 -1.31 -1.36", "Ge -0.66 0.77 2.11", "Ge 1.17 -2.77 -3.27", "O -2.37 4.69 0.93"]}, "Bader_charges_and_volumes_in_HSE06": "P +3.85 e and 2.9 Å³; O -1.27 e and 18.4 Å³; O -0.60 e and 14.7 Å³; the perfect host's Ge +2.60 e and 7.5 Å³; the perfect host's O -1.30 e and 17.3 Å³", "elastic_dipole_eV": {"HSE06": [-10.7, -10.1, -5.0, -7.3, 1.8, 10.1], "DD-r²SCAN": [-10.8, -9.8, -5.5, -7.8, 1.4, 9.6], "r²SCAN": [-10.2, -9.2, -6.0, -6.9, 1.7, 8.1]}, "relaxation_volume_Å3": {"HSE06": -40.4, "DD-r²SCAN": -39.3, "r²SCAN": -36.4}, "relaxation_volume_with_the_Fermi_level_at_the_conduction_band_Å3": {"HSE06": -49.3, "DD-r²SCAN": -47.5, "r²SCAN": -43.1}, "slopes_of_the_formation_energy": {"meV_per_%_of_biaxial_strain": {"(0 0 1)": {"HSE06": 186, "DD-r²SCAN": 183, "r²SCAN": 167}}, "meV_per_%_of_strain_under_uniaxial_stress": {"[1 0 0]": {"HSE06": 81, "DD-r²SCAN": 80, "r²SCAN": 63}, "[1 1 0]": {"HSE06": -47, "DD-r²SCAN": -49, "r²SCAN": -40}, "[0 1 0]": {"HSE06": 175, "DD-r²SCAN": 167, "r²SCAN": 146}}}}], "agreement_of_the_methods": "Each of the defect's volumes and slopes has 3 methods. Of the 6 that aren't close to zero, they agree on every sign, and their range is a median 14% of the largest size.", "series_in_HSE06": {"hydrostatic_pressure": {"volume_change_%": [-1.5, 0.0, 1.5], "pressure_GPa": [0.57, 0.0, -0.55], "band_gap_eV": [5.543, 5.513, 5.48], "charge_-1": {"change_in_formation_energy_meV": [-140, 0, 137], "mean_distance_from_P_to_its_4_nearest_O_Å": [1.549, 1.549, 1.55], "mean_distance_from_an_empty_site_of_Ge_to_its_neighbours_less_any_that_has_left_its_site_Å": [1.99, 1.994, 1.994]}}, "biaxial_strain_on_(0 0 1)": {"strain_%": [-2.0, -1.0, 0.0, 1.0, 2.0], "stress_GPa": [-1.51, -0.73, 0.0, 0.7, 1.36], "volume_change_per_unit_strain": 1.55, "band_gap_eV": [5.557, 5.546, 5.513, 5.474, 5.432], "rise_of_the_valence_top_beyond_its_mean_slope_meV": [26, 3, 0, 0, 0], "charge_-1": {"change_in_formation_energy_meV": [-394, -187, 0, 182, 362], "mean_distance_from_P_to_its_4_nearest_O_Å": [1.549, 1.549, 1.549, 1.55, 1.55], "mean_distance_from_an_empty_site_of_Ge_to_its_neighbours_less_any_that_has_left_its_site_Å": [1.994, 1.995, 1.994, 1.986, 1.973]}}, "uniaxial_stress_along_[1 0 0]_unless_another_is_named": {"strain_%": [-1.0, 0.0, 1.0], "stress_GPa": [-0.52, 0.0, 0.54], "volume_change_per_unit_strain": 0.58, "band_gap_eV": [5.525, 5.513, 5.498], "charge_-1": {"direction": ["[0 1 0]", null, "[1 1 0]"], "change_in_formation_energy_meV": [-169, 0, -50], "mean_distance_from_P_to_its_4_nearest_O_Å": [1.549, 1.549, 1.549], "mean_distance_from_an_empty_site_of_Ge_to_its_neighbours_less_any_that_has_left_its_site_Å": [2.007, 1.994, 1.982]}}}, "run_times": ["HSE06 relaxation and search for lower states of the perfect supercell, in the DFT code (126 atoms): 28 s on one H200.", "HSE06 relaxation and search for lower states, in the DFT code (125 atoms): 27 s on one H100.", "HSE06 relaxations and searches for lower states under strain of the perfect supercell, in the DFT code, 4 runs (126 atoms): 42 to 70 s each on one H200.", "HSE06 relaxations and searches for lower states under strain, in the DFT code (125 atoms): 162 s on one H100.", "DD-r²SCAN relaxation and search for lower states of the perfect supercell, in the DFT code (126 atoms): 34 s on one H200.", "DD-r²SCAN relaxation and search for lower states, in the DFT code (125 atoms): 38 s on one H100.", "r²SCAN relaxation and search for lower states of the perfect supercell, in the DFT code (126 atoms): 163 s on 8 vCPUs (AMD EPYC).", "r²SCAN relaxation and search for lower states, in the DFT code (125 atoms): 206 s on 8 vCPUs (AMD EPYC 9755)."]}